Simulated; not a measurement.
{"reaction": "Ti(N(CH3)2)2Cl2 + N2H4 → Ti(N(CH3)2)(NH2NH)Cl2 + HN(CH3)2", "what": "Protolysis in the gas: the NH2NH of N2H4 takes the place of N(CH3)2 on Ti, and that leaves with its H.", "about": "One reaction of two uncharged molecules in the gas. The first is a precursor for atomic layer or chemical vapour deposition, a fragment of one or the product of its earlier exchanges, and the other a co-reactant, etchant, by-product or radical that it may meet. Such reactions run where doses overlap, and are only analogues of those on a surface. The reaction was listed by rule, so the same pair may react faster in another way, and its molecules may never have been made. Each is taken as a monomer, though some, such as BH3 and many of Al's, dimerise. Formulas show which atoms are joined, and no multiple bonds.", "method": {"program": "PySCF 2.15.1, in Gaussian basis sets with density fitting. Elements beyond Kr have scalar-relativistic core potentials, and lighter ones no relativity.", "search": "The learned potential OrbMol-v2 searched each molecule's shapes, conformers and spins. It sought the path from random guesses with the bonds half made, and by drawing the free molecules together, and followed each saddle down on both sides. Isomers of one complex are taken to interconvert freely.", "structures": "The lowest few forms of each molecule and the lowest path's saddles were relaxed in ωB97X-D3(BJ), in def2-TZVP with def2-SVP on C and H. So were that path's intermediates, and the reactants' complex and the deepest one where the potential binds them by over 34 kJ/mol, in one whole spin. That functional also gave the harmonic vibrations (by finite differences), the dipoles, the Mayer bond orders and the Hirshfeld charges, whose free atoms are spherical, spin-restricted Hartree–Fock ones.", "energies": "Single points on those structures in def2-TZVPD, with no counterpoise correction. ωB97M-V is the main method, and each molecule has the spin that is lowest in it. Open shells are unrestricted, and so is a singlet saddle, pair's complex or molecule with a partly filled d shell, where ωB97X-D3(BJ) finds that lower. Those states were tested for stability only in that functional, from which the others start. The d⁰ molecules of Cr, Ru and Os were tested too, unless a doubt says otherwise, but are taken as open shells only where all four functionals prefer that by 8 kJ/mol or more, since exact exchange favours it. Other singlet molecules are restricted and untested. r²SCAN has no exact exchange, and usually puts barriers too low. Spin–orbit coupling is left out, but for the levels of free O, OH and halogen atoms, which are from separate first-order PBE0 runs in our DFT code.", "CCSD(T)": "On restricted Hartree–Fock orbitals with a frozen core, in def2-TZVPP, plus MP2's change on going to def2-QZVPP. It isn't extrapolated to a complete basis. Transition metals' outer s and p shells, and the d shells of Ga to Br and In to I, are correlated in these valence bases with no counterpoise correction, which overbinds their saddles and complexes (by up to 26 kJ/mol, or 39%, in a few tests in MP2).", "thermal_terms": "Ideal gases at 1 bar, of rigid rotors with unscaled harmonic vibrations, each in one conformer. The entropy of modes under about 100 cm⁻¹ is damped by Grimme's formula. All the methods share these terms.", "rates": "Transition-state theory from the free reactants over each saddle, with Eckart's tunnelling. That is in series with their meeting, as hard spheres 5 Å across, and with the products' parting, by detailed balance with such a meeting (or for a single product, with its falling apart at kT/h). They're forward rates, in the limit of high pressure, with any complex in a steady state. An error of 10 kJ/mol changes one eightfold at 300 °C. The shared entropies' error can be tenfold too, and isn't in the spread."}, "known_errors": ["Against measurements on small molecules, ωB97M-V missed three of our five marks. Its reaction enthalpies are off by 7 kJ/mol on average (8%) in 27 cases with no transition metal, which passed, and by 20 (24%) in 14 with one, which missed. Its 16 rates of abstraction are off threefold on average, which passed. Its 12 other rates are off twentyfold, and their changes between like cases by 106%, which missed. The worst are its only two of transition metals: Ti(NMe2)4 with NH3 is ten million times too slow, for no known reason, and Fe(CO)4 with H2, which changes spin, 20,000 times too fast. Its 20 activation energies are off by 7 kJ/mol (42%), which missed. In that order CCSD(T), which lacks that Ti case, is off by 6%, 16%, elevenfold, eightfold and 21%. Four more cases have no calculated rate. Nearly all the rates are of silanes and germanes, and none is of Mo, W, Ru, Rh or Ir, nor of an exchange between centres, a silylation, an addition to an oxo or a transfer of O.", "In 47 random cases with a rate, most of them small, a separate search from other random starts gave one over ten times higher in 1 (2%), by 300,000 times, and over ten times lower in 2.", "DFT refines only the potential's lowest saddle for a stage, unless that fails. "], "molecules": {"Ti(N(CH3)2)2Cl2": {"spin": "singlet", "reacting_bonds": ["Ti–N 1.84 Å, order 1.15"], "dipole_D": 4.69, "symmetry_number": 1}, "N2H4": {"spin": "singlet", "reacting_bonds": ["H–N 1.02 Å, order 0.99"], "dipole_D": 2.04, "symmetry_number": 2}, "Ti(N(CH3)2)(NH2NH)Cl2": {"spin": "singlet", "reacting_bonds": ["Ti–N 1.86 Å, order 0.93; summed over that group's 2 donor atoms, 1.38"], "dipole_D": 4.71, "symmetry_number": 1}, "HN(CH3)2": {"spin": "singlet", "reacting_bonds": ["H–N 1.01 Å, order 0.98"], "dipole_D": 1.07, "symmetry_number": 1}}, "reaction_enthalpy_at_298_K_kJ_mol": {"ωB97M-V": -24.7, "PW6B95-D3(BJ)": -25.1, "PBE0-D3(BJ)": -22.8, "r²SCAN-D4": -23.5, "CCSD(T)": -20.1, "range": "5.0 kJ/mol, 22% of their mean size", "signs": "agree"}, "of_which_zero_point_kJ_mol": 0.8, "reaction_entropy_at_298_K_J_mol_K": -5.4, "ωB97M-V_reaction_free_energy_at_1_bar_kJ_mol": {"100 °C": -23.0, "200 °C": -23.0, "300 °C": -23.1, "400 °C": -23.2}, "paths": [{"whole_spin": "singlet", "tries": 196, "path": "The lowest found. A lower one may exist.", "stages": [{"saddle_between": "the reactants' complex and the products' complex, by descents on the potential, whose saddle is like this one", "imaginary_mode_cm-1": "1254i", "enthalpy_over_the_free_reactants_at_298_K_kJ_mol": {"ωB97M-V": 19.6, "PW6B95-D3(BJ)": 19.7, "PBE0-D3(BJ)": 15.2, "r²SCAN-D4": 12.0, "range": "7.7 kJ/mol, 46% of their mean size", "signs": "agree"}, "of_which_zero_point_kJ_mol": -1.8, "entropy_at_298_K_J_mol_K": -200.5, "parting": ["Ti–N 2.12 Å, order 0.62", "H–N 1.20 Å, order 0.57"], "forming": ["Ti–N 2.14 Å, order 0.51; summed over that group's 2 donor atoms, 0.86", "H–N 1.40 Å, order 0.35"], "charge_on_the_first_reactants_atoms_e": -0.2, "structure_Å": "Ti 0.00 0.00 0.00; C 1.06 2.22 1.51; H 1.97 1.65 1.26; H 1.01 2.32 2.61; H 1.15 3.22 1.07; N -0.12 1.54 1.00; C -1.36 2.24 1.30; H -1.50 2.34 2.39; H -2.21 1.70 0.87; H -1.34 3.25 0.85; C 0.73 -0.76 2.90; H -0.03 -0.01 3.17; H 1.73 -0.28 2.94; H 0.72 -1.55 3.68; N 0.45 -1.33 1.59; C 1.34 -2.45 1.32; H 1.16 -2.87 0.32; H 2.40 -2.15 1.35; H 1.20 -3.26 2.07; Cl 2.04 -0.18 -0.92; Cl -1.25 0.83 -1.79; N -1.72 -1.16 0.53; H -2.73 -1.10 0.53; H -0.92 -1.47 1.37; N -1.16 -1.83 -0.60; H -1.65 -1.59 -1.46; H -1.07 -2.83 -0.47"}], "lowest_complexes_found": [{"what": "the products' complex", "enthalpy_over_the_free_reactants_at_298_K_kJ_mol": {"ωB97M-V": -79.8, "PW6B95-D3(BJ)": -78.0, "PBE0-D3(BJ)": -73.1, "r²SCAN-D4": -73.4, "range": "6.7 kJ/mol, 9% of their mean size", "signs": "agree"}, "entropy_at_298_K_J_mol_K": -196.5, "parting": ["Ti–N 2.36 Å, order 0.33", "H–N 2.77 Å, order 0.00"], "forming": ["Ti–N 1.95 Å, order 0.99; summed over that group's 2 donor atoms, 1.49", "H–N 1.02 Å, order 0.93"], "charge_on_the_first_reactants_atoms_e": -0.16}, {"what": "the reactants' complex", "enthalpy_over_the_free_reactants_at_298_K_kJ_mol": {"ωB97M-V": -62.2, "PW6B95-D3(BJ)": -59.8, "PBE0-D3(BJ)": -60.4, "r²SCAN-D4": -60.9, "range": "2.4 kJ/mol, 4% of their mean size", "signs": "agree"}, "entropy_at_298_K_J_mol_K": -174.1, "parting": ["Ti–N 1.84 Å, order 1.19", "H–N 1.01 Å, order 0.95"], "forming": ["Ti–N 2.36 Å, order 0.34", "H–N 3.10 Å, order 0.00"], "charge_on_the_first_reactants_atoms_e": -0.17}]}], "rates": {"°C": [100, 200, 300, 400], "log10_rate_constant_cm3_per_molecule_and_s": {"ωB97M-V": [-19.1, -18.5, -18.0, -17.6], "PW6B95-D3(BJ)": [-19.1, -18.5, -18.0, -17.6], "PBE0-D3(BJ)": [-18.5, -18.0, -17.6, -17.3], "r²SCAN-D4": [-18.1, -17.7, -17.3, -17.0], "range": [1.0, 0.8, 0.7, 0.6]}, "ωB97M-V_log10_chance_per_collision": [-9.8, -9.2, -8.7, -8.3], "ωB97M-V_limited_at_300_°C_by": "a saddle", "ωB97M-V_tunnelling_factor_at_the_highest_saddle": [2.8, 1.9, 1.6, 1.4]}, "run_times": ["search over shapes, conformers and spins, with the learned potential OrbMol-v2, 4 runs (6 to 21 atoms): 16 to 98 s each on 4 vCPUs (AMD EPYC).", "ωB97X-D3(BJ) relaxations and vibrations, and single points in four functionals, in PySCF, 2 runs (17 to 21 atoms): 1,788 to 2,539 s each on 8 vCPUs (AMD EPYC).", "ωB97X-D3(BJ) relaxations and vibrations, and single points in four functionals, in PySCF, 2 runs (6 to 10 atoms): 35 to 95 s each on 4 vCPUs (AMD EPYC).", "search for a reaction's path, with the learned potential OrbMol-v2, 2 runs (27 atoms): 1,354 to 1,481 s each on 16 vCPUs (AMD EPYC).", "ωB97X-D3(BJ) saddle search and vibrations, and single points in four functionals, in PySCF (27 atoms): 3,170 s on 16 vCPUs (AMD EPYC).", "ωB97X-D3(BJ) relaxation of a complex, its vibrations, and single points in four functionals, in PySCF, 2 runs (27 atoms): 3,338 to 4,964 s each on 16 vCPUs (AMD EPYC, Intel Xeon).", "CCSD(T) in a triple-zeta basis, and MP2 in that and a quadruple-zeta one, in PySCF, 2 runs (17 to 21 atoms): 4,897 to 10,412 s each on 32 vCPUs (AMD EPYC).", "CCSD(T) in a triple-zeta basis, and MP2 in that and a quadruple-zeta one, in PySCF, 2 runs (6 to 10 atoms): 22 to 91 s each on 4 vCPUs (AMD EPYC)."]}